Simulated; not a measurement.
{"property": "segregation of a dopant, solute or vacancy to a planar fault", "host": "Al3Sc", "host_structure": "L1₂", "fault": "antiphase boundary on (1 1 1), with a shift of 1/2[1 -1 0]", "guest": "a vacancy of Al", "series": ["Guests on sites of Al at the antiphase boundary on (1 1 1), with a shift of 1/2[1 -1 0] in L1₂ Al3Sc"], "definition": "A segregation energy is that of the cell with the guest at a site, less that with it at the reference, 10.6 Å from the fault's middle. A negative one means that the fault binds the guest.", "method": "r²SCAN in VASP 6.6.1, with plane waves and PAW, in a fixed periodic cell of 120 sites, in which the faults lie 24 Å apart and the guest 10.0 Å from its images. The learned potential PET-MAD, which knows no charge, relaxed 15 starts, with the guest or its neighbours pushed off each site. r²SCAN relaxed every atom, from each ideal site, with no shake to break a start's symmetry. It took the PAW files Sc_sv and Al, and our own optimiser moved the atoms. Any Bader charges are critic2's, on VASP's grid, and any moments are within the PAW spheres. The plane waves had a cutoff of 350 eV, with Gaussian smearing of 0.2 eV, and energies are taken to zero width. It was relaxed on 3×3×1 k-points, and its energy is on 7×7×2. Each final structure was run with and without spin, on the coarser mesh, and the lower state kept. PBEsol and RPBE repeated the main sites as single points on r²SCAN's structures, at 350 and 350 eV. The structures were scaled by 0.997 for PBEsol and 1.012 for RPBE, which brings the pure host to that functional's own volume. There is no spin–orbit coupling, and no vibration or temperature. Neighbours are listed out to 3.52 Å, or to 1.22 times the nearest one's distance if that is more. The clean fault's and the perfect crystal's values are from smaller cells, with their own meshes and cutoffs.", "known_errors": "These segregation energies haven't been checked against measurements. Wider or longer cells, or denser k-meshes, moved the energies of ten substitutional solutes in nonmagnetic elemental metals by 0.005 eV (5%) on average, and at most by 0.02. Larger cells weren't tried in compounds. A search with three times the starts and no symmetry changed one of 13 cases drawn at random, none of them an interstitial, by over 0.01 eV. That was Ni in TiN, by 0.06, which can leave its site in several directions. A metal's expansion is an estimate, corrected by the finer mesh's stress and a guessed stiffness, and can differ by 0.05 Å from its relaxed structure's. Any checks and tests that are quoted were made in another program, our DFT code, on like cells. On six nonmagnetic solutes in metals, the two programs' segregation energies differed on average by 0.005 eV (6%) in r²SCAN, and 0.006 (9%) in PBEsol and RPBE.", "segregation_energy_on_the_site_nearest_the_fault's_middle_eV": {"r2SCAN": 0.277, "PBEsol": 0.288, "RPBE": 0.293}, "agreement": "The methods agree on the sign. They span 0.016, or 6% of their mean size.", "lowest_site_near_the_fault": {"height_ang": -1.1, "segregation_energy_eV": {"r2SCAN": -0.313, "PBEsol": -0.259, "RPBE": -0.233}}, "sites": [{"height_ang": -1.05, "segregation_energy_eV": {"r2SCAN": 0.277, "PBEsol": 0.288, "RPBE": 0.293}, "r2SCAN": {"without_the_guest": {"neighbours_ang": "1 Al at 2.795, 2 Al at 2.882, 1 Sc at 2.892, 2 Al at 2.897, 1 Sc at 2.900, 1 Al at 2.917, 1 Al at 2.965, 1 Sc at 2.984, 1 Al at 2.989, 1 Sc at 3.034"}, "neighbours_ang": "1 Al at 2.798, 1 Sc at 2.828, 1 Al at 2.840, 1 Sc at 2.855, 2 Al at 2.883, 1 Sc at 2.944, 1 Al at 2.946, 2 Al at 2.974, 1 Al at 2.980, 1 Sc at 3.005", "segregation_on_the_coarser_mesh_eV": 0.231}}, {"height_ang": -1.1, "segregation_energy_eV": {"r2SCAN": -0.313, "PBEsol": -0.259, "RPBE": -0.233}, "r2SCAN": {"without_the_guest": {"neighbours_ang": "1 Al at 2.862, 2 Al at 2.881, 2 Sc at 2.893, 2 Al at 2.898, 2 Al at 2.917, 1 Sc at 2.929, 2 Al at 2.946"}, "neighbours_ang": "1 Al at 2.691, 2 Sc at 2.861, 2 Al at 2.901, 1 Sc at 2.916, 2 Al at 2.922, 4 Al at 2.928", "segregation_on_the_coarser_mesh_eV": -0.335}}, {"height_ang": -3.53, "segregation_energy_eV": {"r2SCAN": 0.161}, "r2SCAN": {"without_the_guest": {"neighbours_ang": "1 Sc at 2.831, 1 Al at 2.870, 1 Al at 2.880, 3 Sc at 2.888, 2 Al at 2.897, 1 Al at 2.904, 1 Al at 2.909, 1 Al at 2.946, 1 Al at 2.965"}, "neighbours_ang": "1 Sc at 2.763, 1 Al at 2.830, 1 Al at 2.862, 1 Al at 2.870, 1 Sc at 2.872, 1 Al at 2.875, 2 Sc at 2.880, 1 Al at 2.908, 1 Al at 2.918, 2 Al at 2.986", "segregation_on_the_coarser_mesh_eV": 0.117}}, {"height_ang": -10.62, "role": "the reference", "stands_at_eV": 0.0, "r2SCAN": {"without_the_guest": {"neighbours_ang": "1 Sc at 2.883, 5 Al at 2.890, 3 Sc at 2.890, 3 Al at 2.895"}, "neighbours_ang": "6 Al at 2.867, 1 Al at 2.874, 1 Sc at 2.876, 1 Al at 2.880, 3 Sc at 2.891"}}, {"height_ang": -10.62, "segregation_energy_eV": {"r2SCAN": 0.002}, "r2SCAN": {"without_the_guest": {"neighbours_ang": "1 Sc at 2.883, 4 Al at 2.889, 3 Sc at 2.889, 4 Al at 2.894"}, "neighbours_ang": "3 Al at 2.867, 5 Al at 2.871, 1 Sc at 2.876, 3 Sc at 2.890", "segregation_on_the_coarser_mesh_eV": -0.024}}], "relaxation_volume_at_the_reference_from_the_cell's_pressure_r2SCAN_ang3": -1.1, "clean_fault_r2SCAN": {"energy_mJ_per_m2": 604, "expansion_along_the_normal_ang": 0.19, "volume_for_each_site_ang3": 17.21}, "perfect_crystal_r2SCAN": {"space_group": "Pm-3m (221)", "unstrained_cell_to_which_the_indices_refer": {"a_ang": 4.086, "b_ang": 4.086, "c_ang": 4.086, "alpha": 90.0, "beta": 90.0, "gamma": 90.0}, "bulk_modulus_at_fixed_shape_and_sites_GPa": 94}, "structures_r2SCAN": {"about": "The atoms are those nearest the guest, in Å from it, with z along the fault's normal.", "cell_ang": [[8.668, -5.004, 0.0], [0.0, 10.009, 0.0], [-1.323, -0.764, 23.809]], "at_a_height_of_-1.05_ang": ["Al 1.469 -0.809 2.240", "Sc -1.403 -2.450 -0.166", "Al -1.412 -0.777 2.338", "Sc 1.424 2.467 -0.197", "Al 2.881 -0.024 -0.042", "Al -2.883 0.025 0.008", "Sc -1.446 0.832 -2.426", "Al -1.467 2.554 -0.002", "Al 1.430 0.799 -2.481", "Al 1.492 -2.575 -0.013", "Al 0.023 -1.663 -2.473", "Sc 0.037 1.699 2.478", "Al 0.069 -3.312 2.295", "Al -2.829 1.718 2.322", "Al 2.929 1.683 2.284", "Al -2.883 -1.663 -2.440", "Al -0.016 3.316 -2.468", "Al 2.878 -1.689 -2.487", "Al -4.277 -0.801 2.358", "Al -4.330 -2.499 0.000", "Sc 4.330 -2.495 -0.205", "Al -0.008 5.002 -0.061", "Sc -2.830 -3.293 2.496", "Al -1.385 4.215 2.341", "Sc 0.091 -1.618 4.761", "Sc 4.320 0.825 -2.447", "Al 2.895 3.330 -2.457", "Al -1.370 0.881 4.781", "Al -2.881 3.341 -2.467", "Sc 1.438 -4.194 -2.467"], "at_the_reference": ["Al 2.865 -0.008 -0.007", "Al 1.439 -2.478 -0.008", "Al 0.016 -1.657 -2.339", "Al -1.442 2.478 0.009", "Al 1.443 0.815 -2.341", "Al -2.868 0.008 0.009", "Al -0.018 1.659 2.346", "Sc 1.436 -0.830 2.350", "Al -1.450 -0.818 2.351", "Sc 1.444 2.504 0.000", "Sc -1.447 -2.504 0.000", "Sc -1.442 0.831 -2.365", "Al 0.005 3.306 -2.343", "Al 2.854 1.661 2.350", "Al -2.862 -1.659 -2.344", "Al -0.013 -3.306 2.349", "Al 2.912 -1.682 -2.377", "Al -2.919 1.683 2.382", "Al 2.884 -3.327 2.364", "Al -2.884 3.330 -2.362", "Sc 1.457 -0.840 -4.712", "Al -0.003 5.003 0.000", "Al 1.432 0.836 4.721", "Sc 4.334 -2.503 -0.002", "Al -2.896 -3.331 2.362", "Al 2.896 3.333 -2.358", "Al 0.001 -1.652 4.726", "Al 0.005 1.659 -4.725", "Al -1.433 -0.833 -4.726", "Sc -1.452 4.182 2.350"]}, "run_times": ["r²SCAN relaxation of the perfect crystal, in VASP (4 atoms): 449 s on 16 vCPUs (AMD EPYC).", "a search of a boundary's structures on the learned potential PET-MAD (40 atoms): 44 s on 16 vCPUs (AMD EPYC).", "r²SCAN relaxation of a fault, with single points of it and of the perfect crystal, in VASP (40 atoms): 6,712 s on 32 vCPUs (AMD EPYC).", "a search of a guest's sites and forms on the learned potential PET-MAD (120 atoms): 76 s on 16 vCPUs (AMD EPYC).", "r²SCAN runs of the wide cell without a guest, in VASP, 2 runs (120 atoms): 7,139 to 8,049 s each on 32 vCPUs (AMD EPYC).", "r²SCAN relaxation and single point of a guest at one site, in VASP, 5 runs (119 atoms): 7,259 to 11,251 s each on 32 vCPUs (AMD EPYC).", "PBEsol search for the perfect crystal's volume, in VASP (4 atoms): 79 s on 16 vCPUs (AMD EPYC).", "PBEsol single points on r²SCAN's structures, in VASP, 3 runs (119 atoms): 2,965 to 5,767 s each on 32 vCPUs (AMD EPYC).", "RPBE search for the perfect crystal's volume, in VASP (4 atoms): 104 s on 16 vCPUs (AMD EPYC).", "RPBE single points on r²SCAN's structures, in VASP, 3 runs (119 atoms): 1,821 to 6,363 s each on 32 vCPUs (AMD EPYC)."]}